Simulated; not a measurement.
{"property": "wetting of a surface by a metal: the energies of its first pseudomorphic layers", "metal": "Ta", "substrate": "monolayer WS₂", "series": ["Whole layers on monolayer WS₂, by the metal", "Whole layers of Ta, by the substrate"], "slab": "It's one free-standing layer. Its cell has 3 atoms.", "method": "Plane-wave PAW DFT, with a dipole correction, a 15×15 k-mesh and 0.15 eV of Gaussian smearing, from which the energies are extrapolated to none. r²SCAN+rVV10 (cutoff 450 eV) chose the structures. PBEsol (420 eV) and rev-vdW-DF2 (420 eV) relaxed those again wherever they give a value, with no wider search. Each of these has its own lattice constant. In the DFT code each final energy had a search for lower electronic states with collinear spins, which doesn't try every magnetic order. There is no spin–orbit, zero-point or thermal term, and no vibrations were calculated. The free atom is in each method's lowest state, which needn't be the real atom's.", "search": "Each layer has one atom in the face's smallest cell. It was relaxed from several symmetric places on each of the lowest stacks so far. Each method then relaxed the best again from a shifted start with no symmetry, while the other places may be saddles. Structures in which the metal tears the sheet weren't searched for, and can lie lower. The face's smallest cell allows nothing with a longer period, such as a slightly denser or looser layer, a dislocation, a ripple, or an alloy or antiferromagnetic order within a layer, any of which could lie lower. The clean face is unreconstructed too, which favours wetting where the real one reconstructs.", "definitions": "A layer's energy is the best stack's with it less the best without it, for each atom, over the unstrained bulk metal. If the first is negative, a whole layer is lower than large islands on this bare surface, so the metal wets it in equilibrium. If it's positive, this pseudomorphic layer alone doesn't wet.", "known_errors": "This method missed our own mark against measurements. In r²SCAN+rVV10 the first layer's sign gave the observed growth in 29 of 35 pairs, and wrongly said 'wets' in 1 and 'does not wet' in 5, while guessing that metals alone are wetted gets 29. Most of the latter misses are cobalt's. Real growth needn't be in equilibrium, and no nitride or carbide was among those pairs. On twelve of their own faces, metals' layers, which should be zero, were within 0.04 eV of it (about 1% of their cohesive energies). The smallest cell can hold a layer that isn't stable. ", "layers'_energies_over_the_bulk_metal_eV": {"layer 1": {"r²SCAN+rVV10": 2.28, "PBEsol": 2.12, "rev-vdW-DF2": 2.22}, "layer 2": {"r²SCAN+rVV10": -0.03, "PBEsol": -0.04, "rev-vdW-DF2": -0.11}, "layer 3": {"r²SCAN+rVV10": 0.15, "PBEsol": 0.12, "rev-vdW-DF2": 0.14}}, "agreement_on_the_sign": {"layer 1": "all 3 methods agree", "layer 2": "too close to tell, as a value is within 0.04 eV of zero", "layer 3": "all 3 methods agree"}, "first_layer's_change_of_the_surface_energy_J_per_m2": {"r²SCAN+rVV10": 4.19, "PBEsol": 3.96, "rev-vdW-DF2": 4.08}, "first_layer's_binding_against_free_atoms_eV": {"r²SCAN+rVV10": 6.03, "PBEsol": 6.81, "rev-vdW-DF2": 6.03}, "free_atom's_unpaired_electrons": {"r²SCAN+rVV10": 3.0, "PBEsol": 3.0, "rev-vdW-DF2": 3.0}, "bulk_metal_cohesive_energy_eV": {"r²SCAN+rVV10": 8.31, "PBEsol": 8.93, "rev-vdW-DF2": 8.26}, "in_r²SCAN+rVV10": {"surface_cell_ang": [[3.17, 0.0], [1.585, 2.745]], "bulk_metal": "bcc, with a = 3.294 Å", "principal_strains_of_the_layers_percent": {"against its own bcc (110)": [17.9, -3.8], "against fcc (111) at the same volume per atom": [8.0, 8.0]}, "clean_slab": {"highest_filled_and_lowest_empty_level_on_the_mesh_from_the_vacuum_eV": [-5.95, -3.98]}, "with 1 layer": {"neighbours_beneath_from_the_first_layer_up": ["3 S at 2.38 Å, and straight above W at a depth of 3.21 Å"], "top_layer's_other_places_over_this_one_eV": {"1 S at 2.43 Å, and straight above S at a depth of 2.43 Å": 0.43}, "bader_charges_from_the_first_layer_up_e": [0.76], "Hirshfeld_moments_from_the_first_layer_up_muB": [0.0], "top_layer's_d_band_centre_within_-10_to_8_eV_of_the_Fermi_level_eV": 0.6, "work_function_eV": 4.68, "atoms_ang": ["S 1.585 0.915 1.983", "W 0.000 0.000 3.524", "S 1.585 0.915 5.211", "Ta 4.755 2.745 6.733"]}, "with 2 layers": {"neighbours_beneath_from_the_first_layer_up": ["1 S at 2.50 Å and 2 S at 2.52 Å, and straight above W at a depth of 3.38 Å", "2 Ta at 2.69 Å"], "bader_charges_from_the_first_layer_up_e": [0.6, 0.01], "Hirshfeld_moments_from_the_first_layer_up_muB": [0.01, 0.43], "top_layer's_d_band_centre_within_-10_to_8_eV_of_the_Fermi_level_eV": 1.12, "work_function_eV": 4.6, "atoms_ang": ["S 1.750 0.820 1.920", "W 0.165 -0.096 3.465", "S 1.743 0.824 5.119", "Ta 4.896 2.664 6.845", "Ta 5.711 4.024 9.016"]}, "with 3 layers": {"neighbours_beneath_from_the_first_layer_up": ["3 S at 2.47 Å, and straight above W at a depth of 3.32 Å", "2 Ta at 2.77 Å", "2 Ta at 2.67 Å, and straight above Ta at a depth of 4.42 Å"], "bader_charges_from_the_first_layer_up_e": [0.59, 0.16, -0.1], "Hirshfeld_moments_from_the_first_layer_up_muB": [-0.02, 0.01, 0.53], "top_layer's_d_band_centre_within_-10_to_8_eV_of_the_Fermi_level_eV": 1.21, "work_function_eV": 4.56, "atoms_ang": ["S 1.853 0.760 1.919", "W 0.269 -0.156 3.463", "S 1.856 0.758 5.127", "Ta 5.025 2.589 6.788", "Ta 5.866 3.936 9.057", "Ta 6.693 5.288 11.208"]}}, "run_times": ["r²SCAN+rVV10 scan of a sheet's lattice constant in the DFT code (3 atoms): 13 s on 8 vCPUs (AMD EPYC).", "r²SCAN+rVV10 relaxation of a clean slab (3 atoms): 20 s on 16 vCPUs (AMD EPYC).", "r²SCAN+rVV10 relaxation of whole layers, with the search for lower states, in the DFT code, 20 runs (4 to 6 atoms): 41 to 1,107 s each on 8 vCPUs (AMD EPYC, Intel Xeon).", "r²SCAN+rVV10 relaxation of whole layers from a shifted start, with no symmetry, in the DFT code, 3 runs (4 to 6 atoms): 17 to 83 s each on 8 vCPUs (AMD EPYC).", "PBEsol scan of a sheet's lattice constant in the DFT code (3 atoms): 12 s on 8 vCPUs (AMD EPYC).", "PBEsol relaxation of a clean slab (3 atoms): 4 s on 16 vCPUs (AMD EPYC).", "PBEsol relaxation of whole layers, with the search for lower states, in the DFT code, 3 runs (4 to 6 atoms): 27 to 107 s each on 8 vCPUs (AMD EPYC).", "PBEsol relaxation of whole layers from a shifted start, with no symmetry, in the DFT code, 3 runs (4 to 6 atoms): 15 to 19 s each on 8 vCPUs (AMD EPYC).", "rev-vdW-DF2 scan of a sheet's lattice constant in the DFT code (3 atoms): 23 s on 8 vCPUs (AMD EPYC).", "rev-vdW-DF2 relaxation of a clean slab (3 atoms): 4 s on 16 vCPUs (AMD EPYC).", "rev-vdW-DF2 relaxation of whole layers, with the search for lower states, in the DFT code, 3 runs (4 to 6 atoms): 24 to 87 s each on 8 vCPUs (AMD EPYC).", "rev-vdW-DF2 relaxation of whole layers from a shifted start, with no symmetry, in the DFT code, 3 runs (4 to 6 atoms): 14 to 23 s each on 8 vCPUs (AMD EPYC).", "r²SCAN+rVV10 single point of a clean slab, with the search for lower states, in the DFT code (3 atoms): 15 s on 16 vCPUs (AMD EPYC).", "r²SCAN+rVV10 states of a free atom in the DFT code (1 atoms): 49 s on 8 vCPUs (AMD EPYC).", "r²SCAN+rVV10 relaxation of a bulk metal in the DFT code (1 atoms): 12 s on 8 vCPUs (AMD EPYC).", "PBEsol single point of a clean slab, with the search for lower states, in the DFT code (3 atoms): 9 s on 16 vCPUs (AMD EPYC).", "PBEsol states of a free atom in the DFT code (1 atoms): 16 s on 8 vCPUs (AMD EPYC).", "PBEsol relaxation of a bulk metal in the DFT code (1 atoms): 8 s on 8 vCPUs (AMD EPYC).", "rev-vdW-DF2 single point of a clean slab, with the search for lower states, in the DFT code (3 atoms): 11 s on 16 vCPUs (AMD EPYC).", "rev-vdW-DF2 states of a free atom in the DFT code (1 atoms): 31 s on 8 vCPUs (AMD EPYC).", "rev-vdW-DF2 relaxation of a bulk metal in the DFT code (1 atoms): 11 s on 8 vCPUs (AMD EPYC)."]}